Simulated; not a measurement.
{"material": "amorphous As₃₈Ge₂₀S₃₆.₁Se₅.₉", "family": "chalcogenide glasses", "design": {"Ge": 20, "As": 38, "Sb": 0, "Si": 0, "Ga": 0, "chalcogens": {"S": 86, "Se": 14}}, "nominal_atomic_percent": {"As": 38, "Ge": 20, "S": 36.12, "Se": 5.88}, "method": "One small cell of this glass, which a learned potential quenched from the melt. r²SCAN-D3 in the DFT code relaxed the atoms without spin, in a cell whose volume the potential had set, and HSE06 was run on the result. A gap lies between a cell's highest filled and lowest empty levels at Γ. The gap without tail states leaves about four orbitals per hundred atoms out of each band. The formation energy is from the elements' crystals, with no correction. The quench is many orders of magnitude faster than any real melt's, and the glass has no hydrogen or pores, so a deposited film may be denser or lighter. This composition may crystallise or unmix when it is really melted. In tests r²SCAN-D3 lowered the potential's resting cells by 20 to 75 meV/atom, so the potential's structures are approximate.", "check_against_measurements": "None of these values has been checked against measurements.", "atoms_in_the_cell": {"As": 30, "Ge": 16, "S": 28, "Se": 4}, "shows_crystalline_order": false, "formation_energy_ev_per_atom": -0.073, "r2scan_gap_ev": 0.803, "r2scan_gap_without_tail_states_ev": 1.492, "hse06_gap_ev": 1.18, "hse06_gap_without_tail_states_ev": 1.934, "relaxation": {"converged": true, "steps": 13, "energy_change_ev": -1.283, "largest_force_left_ev_per_angstrom": 0.047}, "structure_from_the_learned_potential": {"cubic_cell_side_angstrom": 12.889, "positions_angstrom": {"As": [[8.352, 4.65, 1.175], [4.031, 10.088, 3.146], [5.931, 6.928, 12.444], [6.778, 8.31, 7.714], [4.916, 9.886, 10.469], [1.525, 5.722, 2.881], [4.659, 7.661, 2.819], [7.867, 2.883, 6.774], [10.406, 12.65, 10.579], [4.334, 8.21, 7.243], [4.588, 1.837, 2.018], [10.579, 10.181, 11.072], [5.031, 4.298, 2.333], [3.499, 8.082, 9.558], [1.882, 3.609, 4.21], [6.097, 11.162, 4.145], [10.348, 4.108, 10.441], [11.398, 0.879, 7.463], [6.117, 4.533, 0.119], [7.222, 7.343, 5.44], [2.109, 2.131, 2.165], [9.27, 12.735, 8.344], [11.285, 2.608, 12.227], [6.254, 0.255, 12.118], [9.327, 0.707, 2.162], [3.686, 7.339, 0.523], [5.336, 2.29, 6.966], [7.498, 1.586, 3.569], [11.556, 4.513, 5.62], [9.804, 6.181, 11.693]], "Ge": [[3.635, 9.691, 12.607], [12.572, 10.674, 7.671], [11.754, 7.279, 10.312], [7.333, 4.14, 3.417], [12.423, 6.366, 4.193], [5.136, 6.383, 10.183], [9.102, 2.44, 0.46], [0.167, 4.573, 7.642], [7.712, 9.3, 3.986], [3.167, 4.522, 8.006], [0.524, 9.059, 1.113], [2.484, 0.49, 5.522], [11.537, 6.007, 0.497], [10.495, 8.754, 5.88], [8.655, 10.174, 0.676], [4.257, 10.634, 7.195]], "S": [[8.284, 1.861, 8.711], [12.433, 4.913, 9.918], [1.561, 10.447, 12.436], [4.799, 10.907, 1.196], [1.647, 2.873, 7.886], [3.908, 11.506, 9.24], [2.902, 7.025, 4.107], [7.777, 8.495, 1.856], [9.715, 10.209, 4.361], [4.737, 4.417, 6.429], [8.347, 9.815, 11.376], [7.744, 12.146, 1.335], [11.949, 12.209, 5.988], [2.578, 11.035, 5.839], [1.744, 6.19, 7.567], [10.414, 9.692, 7.909], [9.354, 6.81, 5.94], [7.0, 6.392, 8.924], [4.74, 1.273, 5.066], [12.318, 3.95, 0.837], [4.094, 4.401, 10.056], [7.776, 1.81, 11.649], [4.475, 1.567, 12.634], [8.718, 1.286, 5.442], [12.637, 2.898, 4.483], [12.643, 8.247, 5.433], [6.291, 11.203, 6.413], [0.267, 7.223, 12.352]], "Se": [[10.772, 6.923, 2.552], [1.853, 0.007, 3.15], [12.545, 12.778, 9.417], [11.055, 10.45, 0.582]]}}, "structure_relaxed_by_dft": {"cubic_cell_side_angstrom": 12.889, "positions_angstrom": {"As": [[8.231, 4.706, 0.949], [4.026, 10.012, 3.153], [5.84, 6.805, 12.522], [6.824, 8.386, 7.856], [4.864, 9.848, 10.542], [1.544, 5.662, 3.018], [4.626, 7.56, 2.801], [7.815, 2.649, 6.506], [10.455, 12.659, 10.376], [4.407, 8.186, 7.335], [4.619, 1.846, 2.421], [10.599, 10.267, 11.13], [5.102, 4.324, 2.586], [3.462, 8.066, 9.574], [1.903, 3.546, 4.312], [6.047, 11.241, 4.181], [10.301, 4.681, 10.133], [11.416, 0.498, 7.234], [5.895, 4.377, 0.233], [7.228, 7.335, 5.589], [2.164, 2.152, 2.253], [9.245, 12.493, 8.189], [11.045, 2.875, 11.663], [6.118, 0.179, 12.136], [9.424, 0.914, 1.89], [3.591, 7.269, 0.564], [5.335, 2.044, 6.875], [7.662, 1.901, 3.275], [11.552, 4.383, 5.739], [9.914, 6.635, 11.556]], "Ge": [[3.555, 9.65, 12.663], [0.046, 10.458, 7.749], [12.087, 7.763, 10.511], [7.608, 4.446, 3.418], [12.381, 6.259, 4.288], [5.074, 6.348, 10.224], [8.974, 2.576, 0.083], [0.291, 4.628, 7.628], [7.636, 9.359, 4.133], [3.224, 4.4, 8.015], [0.399, 9.293, 1.259], [2.287, 0.459, 5.531], [11.386, 6.001, 0.511], [10.509, 8.781, 6.01], [8.655, 10.308, 0.791], [4.184, 10.593, 7.264]], "S": [[8.694, 1.859, 8.422], [12.48, 5.233, 9.735], [1.484, 10.503, 12.488], [4.847, 10.807, 1.202], [1.615, 2.836, 7.956], [3.886, 11.501, 9.326], [2.863, 7.063, 4.18], [7.866, 8.609, 1.949], [9.606, 10.295, 4.645], [4.811, 4.222, 6.484], [8.374, 9.939, 11.489], [7.745, 12.326, 1.39], [12.311, 11.862, 5.922], [2.562, 10.98, 5.875], [1.925, 6.14, 7.408], [10.658, 9.619, 8.07], [9.379, 6.858, 5.994], [6.917, 6.357, 8.907], [4.649, 1.118, 4.931], [12.22, 3.919, 0.375], [4.054, 4.344, 10.083], [7.694, 1.584, 11.411], [4.497, 1.338, 12.869], [8.57, 1.022, 5.186], [12.603, 2.865, 4.509], [12.6, 8.244, 5.384], [6.182, 11.267, 6.443], [0.22, 7.368, 12.732]], "Se": [[10.575, 6.456, 2.729], [1.692, 0.01, 3.157], [12.645, 12.679, 9.324], [11.058, 10.768, 0.628]]}}, "run_times": ["a learned potential's quench at 0.5 K/ps in LAMMPS, 4 melts to a run, 4 runs (399 to 401 atoms): 6,969 to 7,096 s each on 4 vCPUs (AMD EPYC).", "a learned potential's quench of 6 small cells in LAMMPS (80 atoms): 335 s on 4 vCPUs (AMD EPYC).", "r²SCAN-D3 relaxation, 6 runs (78 to 83 atoms): 220 to 358 s each on 16 vCPUs (AMD EPYC, Intel Xeon).", "r²SCAN-D3 single point, 6 runs (78 to 83 atoms): 8 to 19 s each on 16 vCPUs (AMD EPYC, Intel Xeon).", "HSE06 single point, 6 runs (78 to 83 atoms): 18 to 43 s each on 16 vCPUs (AMD EPYC)."]}